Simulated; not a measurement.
{"material": "I4/mcm CoSn₂(100) on R-3 SbI₃(0001)", "family": "metals on semiconductors and insulators", "design": {"substrate": "SbI3", "film": "CoSn2", "fit": 1}, "method": "One abrupt interface between two stoichiometric slabs in vacuum, at 0 K, with the film strained to the substrate. Indices are on the axes of each space group's standard setting. Each crystal was relaxed beforehand in r²SCAN+rVV10 in VASP. The learned potential PET-MAD ranked its faces and endings, and with D3 chose the arrangement, and but for magnetic metals and some other magnets set the film's thinning and inner displacements and each slab's far face, which DFT holds as they are. r²SCAN+rVV10 in our DFT code (PAW, 480 eV, dipole correction) relaxed up to 6 Å on each side of the interface, and the same atoms of each slab alone, for up to three pairs of endings. The values are those of the pair with the highest work of separation less the cost of its two cuts, which is the potential's less what the bare slabs gain in DFT. Band edges are those of the unstrained bulk crystals in HSE06, plus any spin–orbit shift from r²SCAN in VASP, lined up by the atoms' potentials in each slab's middle, and followed to the interface along any field there.", "check_against_measurements": {"summary": "The barriers were compared with published measurements on 249 pairs, whatever face was measured and with a pair's two barriers related by its measured gap, and were 0.45 eV off for electrons and 0.53 for holes (root mean square), with the largest misses on wide gaps. Their differences between two substrates under one metal beat predicting none, though for electrons only narrowly without the gaps of over 5 eV, but those between two metals on one substrate didn't: they were 0.44 eV off against 0.38, though 70% of those measured at 0.2 eV or more had the right sign. The works were compared with those of 62 pairs, mostly from liquid drops on ceramics or glass and then raised by 28% (the median by which the solid metals' calculated surface energies exceed their liquids' measured surface tensions), and were 0.76 J/m² too high on average, most of all on nitrides, SiC and diamond, and their differences were worse than predicting none (1.04 against 0.54 J/m²). The dipole is unchecked. Where two metals' barriers were calculated to differ by 0.65 eV or more, the measured difference was typically a third of that, so a ranking of metals is the calculation's, and may not hold in real contacts. The 25 electron barriers that were calculated at 0.6 eV or less, with 1.5 eV or more for holes, were 0.5 eV too low on average. About a fifth of the library was added after this comparison: most of its magnets, ordered alloys and semimetals, every crystal of over 24 atoms, and those with Pr, Nd or a noble gas. Eleven electron barriers with those metals, seven of them Cr's, were then 0.77 eV off, or 0.43 without Cr on BN, which was 2.2 eV too low. Three more were stopped unfinished.", "properties": {"electron barrier": {"bar": "missed, with an error in a change of substrate of 0.63 eV, against a bar of 0.40 and 1.31 for predicting no change", "least_change_taken_as_resolved": "0.65 eV"}, "hole barrier": {"bar": "missed, with an error in a change of substrate of 0.80 eV, against a bar of 0.40 and 1.71 for predicting no change", "least_change_taken_as_resolved": "0.8 eV"}}, "failed": {"a barrier's change between two metals on one substrate": "an error of 0.44 eV, against a bar of 0.40 and 0.38 for predicting no change", "work of separation": "an error in a change of 1.04 J/m², against a bar of 0.45 and 0.54 for predicting no change"}}, "known_limit": "Against measurements of liquid metals on crystals with a gap, this method's works of separation did worse than predicting no change. They are those of ideal, clean faces, and can be many times the measured ones, above all on diamond, SiC and nitrides. Our DFT code often warns that a k-mesh, which is shifted off Γ, lacks the crystal's symmetry. For 107 bulk crystals with that warning, the HSE06 gaps were within 0.1 eV of VASP's. Its effect on the slabs is untested.", "warnings": ["Nothing tests how far the two crystals would react in time, or whether this interface could be grown. Other faces, endings or oxygen contents can give very different values."], "substrate": {"formula": "SbI3", "space_group": "R-3", "lattice_lengths_A": [7.431, 7.431, 20.74], "face": "(0001)", "cells_in_the_ending": 1, "outer_planes_before_relaxing": "I₃, Sb₂ at 1.8 Å", "on_the_relaxed_bare_face": "each element's outermost atom lies at a depth of 0.0 Å for I and 1.8 Å for Sb", "hse06_gap_eV": 2.19, "r2scan_rvv10_gap_without_spin_orbit_coupling_eV": 2.27, "spin_orbit_coupling_included": true, "bare_ionisation_energy_eV": 6.25, "bare_electron_affinity_eV": 4.06}, "film": {"formula": "CoSn2", "space_group": "I4/mcm", "lattice_lengths_A": [6.29, 6.29, 5.416], "face": "(100)", "cells_in_the_ending": 1, "outer_planes_before_relaxing": "Sn₂, Co₂ at 1.0 Å, Sn₂ at 2.1 Å", "on_the_relaxed_bare_face": "each element's outermost atom lies at a depth of 0.0 Å for Sn and 1.3 Å for Co", "note": "The lattice lengths are the unstrained crystal's, and the bare levels the strained film's.", "bare_work_function_eV": 4.4}, "fit": "4 cells of CoSn₂(100) on 3 of SbI₃(0001), with [012] along [10-10], in 143.5 Å² and 168 atoms; the film is strained by +2.9% and +2.3% in the plane and −1.2% along its normal", "values": {"electron_barrier_eV": 0.29, "hole_barrier_eV": 1.9, "work_of_separation_J_per_m2": 0.26, "shortest_distance_across_A": 3.34, "interface_dipole_eV": 0.05}, "standard_errors": {}, "definitions": {"electron_barrier_eV": "The substrate's conduction edge less the Fermi level.", "hole_barrier_eV": "The Fermi level less the substrate's valence edge.", "work_of_separation_J_per_m2": "The energy to part the interface into two relaxed slabs, with the film still strained.", "shortest_distance_across_A": "The shortest distance between an atom of the substrate and one of the film.", "interface_dipole_eV": "How far joining raises the film's levels against the substrate's, from where a common vacuum level puts them."}, "search": ["the learned potential PET-MAD, with D3's dispersion, relaxed 32 placings, and has a work of separation of 0.32 J/m² for this one", "SbI₃ ends, before relaxing and in one cell of its face, in I₃, Sb₂ at 1.8 Å", "CoSn₂ ends, before relaxing and in one cell of its face, in Sn₂, Co₂ at 1.0 Å, Sn₂ at 2.1 Å"], "other_endings": [], "bonding": "shortest distance across 3.34 Å (Sn–I, the film's atom first); contacts within 1.17 times their covalent radii and 0.7 Å of both atoms' shortest: none", "structure": {"cell_A": [[0.0, 12.872, 0.0], [-11.147, -6.436, 0.0], [0.0, 0.0, 44.8]], "symbols": "I I I Sb Sb I I I I I I Sb Sb I I I I I I Sb Sb I I I I I I Sb Sb I I I I I I Sb Sb I I I I I I Sb Sb I I I I I I Sb Sb I I I I I I Sb Sb I I I I I I Sb Sb I I I Sn Sn Co Co Sn Sn Sn Sn Co Co Sn Sn Sn Sn Co Co Sn Sn Sn Sn Co Co Sn Sn Sn Sn Co Co Sn Sn Sn Sn Co Co Sn Sn Sn Sn Co Co Sn Sn Sn Sn Co Co Sn Sn Sn Sn Co Co Sn Sn Sn Sn Co Co Sn Sn Sn Sn Co Co Sn Sn Sn Sn Co Co Sn Sn Sn Sn Co Co Sn Sn Sn Sn Co Co Sn Sn Sn Sn Co Co Sn Sn Sn Sn Co Co Sn Sn", "substrate_atoms": 72, "positions_from_the_learned_potential_A": [[-6.21, 2.16, 6.63], [-9.88, 4.31, 6.63], [-6.19, 6.41, 6.63], [-7.43, 4.29, 8.37], [-11.14, 6.44, 8.41], [-8.64, 2.13, 10.16], [-8.69, 6.42, 10.16], [-4.95, 4.32, 10.15], [-2.51, 0.02, 13.49], [-6.16, 2.16, 13.49], [-2.48, 4.25, 13.49], [-3.72, 2.15, 15.24], [-7.43, 4.29, 15.3], [-8.63, 6.41, 17.04], [-4.99, 4.27, 17.04], [-8.67, 2.19, 17.04], [-2.53, 4.28, 20.31], [-2.47, 0.06, 20.38], [-6.22, 2.13, 20.39], [-11.13, -6.41, 22.06], [-3.73, 2.19, 22.11], [-4.91, 4.35, 23.95], [-1.23, 2.14, 23.87], [-5.0, 0.12, 23.98], [-9.93, -4.28, 6.63], [-2.45, 4.31, 6.63], [-9.9, -0.03, 6.63], [-11.14, -2.14, 8.37], [-3.71, 6.44, 8.41], [-1.21, 2.13, 10.16], [-1.26, 6.42, 10.16], [-8.67, -2.11, 10.15], [-6.23, 6.46, 13.49], [-9.87, -4.27, 13.49], [-6.19, -2.19, 13.49], [-7.43, -4.29, 15.24], [-0.0, 4.29, 15.3], [-1.2, 6.41, 17.04], [-8.71, -2.16, 17.04], [-1.24, 2.19, 17.04], [-6.24, -2.11, 20.37], [-6.18, 6.44, 20.3], [-9.91, -4.32, 20.34], [-3.74, 6.43, 21.99], [-7.43, 8.57, 22.09], [-8.64, -2.22, 23.94], [-4.9, 8.67, 23.77], [-8.64, 6.42, 23.91], [-2.5, 8.59, 6.63], [-6.17, -2.13, 6.63], [-2.47, -0.03, 6.63], [-3.71, -2.14, 8.37], [-7.43, 0.0, 8.41], [-4.92, 8.57, 10.16], [-4.98, -0.02, 10.16], [-1.24, 10.76, 10.15], [-9.94, 0.02, 13.49], [-2.44, 8.6, 13.49], [-9.91, 4.25, 13.49], [-0.0, 8.58, 15.24], [-3.72, -2.15, 15.3], [-4.92, -0.02, 17.04], [-1.28, 10.71, 17.04], [-4.95, 8.62, 17.04], [-9.93, 4.31, 20.31], [-9.87, 0.02, 20.32], [-2.48, 8.54, 20.27], [-7.45, 0.03, 22.1], [-11.14, 2.15, 21.99], [-1.33, 10.7, 23.81], [-8.78, 2.14, 23.91], [-1.18, 6.36, 23.73], [-4.31, 5.03, 38.17], [-8.59, 5.78, 38.17], [-6.45, 5.4, 36.85], [-5.06, 2.99, 36.84], [-7.63, 3.11, 36.37], [-5.27, 7.69, 36.36], [-8.16, 6.03, 35.02], [-4.75, 4.78, 35.02], [-7.85, 1.38, 34.07], [-9.24, 3.8, 34.06], [-3.43, 2.33, 33.03], [-6.69, 3.66, 33.03], [-3.9, 5.27, 32.01], [-9.01, 5.55, 32.01], [-6.45, 5.4, 30.94], [-5.06, 2.99, 30.94], [-7.54, 3.18, 30.03], [-5.36, 7.63, 30.04], [-8.07, 6.09, 28.67], [-4.85, 4.72, 28.66], [-7.83, 1.38, 28.21], [-9.23, 3.8, 28.2], [-3.03, 2.58, 26.87], [-7.11, 3.42, 26.85], [-9.88, 1.81, 38.17], [-3.02, 9.0, 38.17], [-0.88, 8.62, 36.85], [-10.63, -0.23, 36.84], [-2.06, 6.33, 36.37], [-10.84, 4.47, 36.36], [-2.58, 9.25, 35.02], [-10.32, 1.56, 35.02], [-2.28, 4.6, 34.07], [-3.67, 7.01, 34.06], [-9.01, -0.89, 33.03], [-1.12, 6.88, 33.03], [-9.47, 2.05, 32.01], [-3.43, 8.76, 32.01], [-0.88, 8.63, 30.92], [-10.63, -0.23, 30.93], [-1.99, 6.38, 30.06], [-10.92, 4.44, 30.05], [-2.5, 9.3, 28.71], [-10.4, 1.51, 28.7], [-2.27, 4.6, 28.21], [-3.67, 7.02, 28.2], [-8.6, -0.65, 26.9], [-1.49, 6.66, 26.95], [-1.52, 0.21, 38.17], [-5.8, 0.95, 38.17], [-3.67, 0.58, 36.85], [-2.27, 11.03, 36.84], [-4.85, -1.72, 36.37], [-2.48, 2.87, 36.36], [-5.37, 1.2, 35.02], [-1.96, -0.05, 35.02], [-5.06, 9.43, 34.07], [-6.45, -1.03, 34.06], [-0.65, 10.37, 33.03], [-3.9, -1.17, 33.03], [-1.11, 0.44, 32.01], [-6.22, 0.72, 32.01], [-3.67, 0.58, 30.94], [-2.27, 11.04, 30.93], [-4.76, -1.66, 30.04], [-2.59, 2.82, 30.04], [-5.27, 1.25, 28.67], [-2.06, -0.09, 28.68], [-5.06, 9.41, 28.21], [-6.45, -1.04, 28.2], [-0.26, 10.59, 26.93], [-4.3, -1.43, 26.89], [-7.1, -3.01, 38.17], [-0.23, 4.17, 38.17], [-9.24, -2.64, 36.85], [-7.84, 7.82, 36.84], [-10.42, -4.93, 36.37], [-8.06, -0.35, 36.36], [-10.94, -2.02, 35.02], [-7.54, -3.26, 35.02], [-10.64, 6.21, 34.07], [-0.88, 2.19, 34.06], [-6.22, 7.15, 33.03], [-9.48, -4.39, 33.03], [-6.69, -2.78, 32.01], [-0.65, 3.94, 32.01], [-9.24, -2.64, 30.94], [-7.85, 7.81, 30.93], [-10.33, -4.88, 30.03], [-8.14, -0.41, 30.05], [-10.84, -1.97, 28.7], [-7.63, -3.33, 28.65], [-10.64, 6.22, 28.2], [-0.89, 2.19, 28.21], [-5.79, 7.36, 26.86], [-9.91, -4.62, 26.85]], "relaxed_positions_A": [[-6.21, 2.16, 6.63], [-9.88, 4.31, 6.63], [-6.19, 6.41, 6.63], [-7.43, 4.29, 8.37], [-11.14, 6.44, 8.41], [-8.64, 2.13, 10.16], [-8.69, 6.42, 10.16], [-4.95, 4.32, 10.15], [-2.51, 0.02, 13.49], [-6.16, 2.16, 13.49], [-2.48, 4.25, 13.49], [-3.72, 2.15, 15.24], [-7.43, 4.29, 15.3], [-8.63, 6.41, 17.04], [-4.99, 4.27, 17.04], [-8.67, 2.19, 17.04], [-2.51, 4.27, 20.29], [-2.46, 0.05, 20.36], [-6.23, 2.13, 20.37], [-11.11, -6.42, 22.06], [-3.71, 2.18, 22.16], [-4.87, 4.36, 23.92], [-1.25, 2.07, 23.92], [-5.03, 0.15, 24.0], [-9.93, -4.28, 6.63], [-2.45, 4.31, 6.63], [-9.9, -0.03, 6.63], [-11.14, -2.14, 8.37], [-3.71, 6.44, 8.41], [-1.21, 2.13, 10.16], [-1.26, 6.42, 10.16], [-8.67, -2.11, 10.15], [-6.23, 6.46, 13.49], [-9.87, -4.27, 13.49], [-6.19, -2.19, 13.49], [-7.43, -4.29, 15.24], [0.0, 4.29, 15.3], [-1.2, 6.41, 17.04], [-8.71, -2.16, 17.04], [-1.24, 2.19, 17.04], [-6.22, -2.09, 20.36], [-6.17, 6.4, 20.27], [-9.9, -4.29, 20.33], [-3.73, 6.43, 21.96], [-7.42, 8.6, 22.11], [-8.57, -2.22, 23.97], [-4.89, 8.67, 23.74], [-8.63, 6.42, 23.88], [-2.5, 8.59, 6.63], [-6.17, -2.13, 6.63], [-2.47, -0.03, 6.63], [-3.71, -2.14, 8.37], [-7.43, 0.0, 8.41], [-4.92, 8.57, 10.16], [-4.98, -0.02, 10.16], [-1.24, 10.76, 10.15], [-9.94, 0.02, 13.49], [-2.44, 8.6, 13.49], [-9.91, 4.25, 13.49], [0.0, 8.58, 15.24], [-3.72, -2.15, 15.3], [-4.92, -0.02, 17.04], [-1.28, 10.71, 17.04], [-4.95, 8.62, 17.04], [-9.91, 4.31, 20.27], [-9.87, 0.0, 20.3], [-2.5, 8.55, 20.2], [-7.44, 0.05, 22.11], [-11.14, 2.15, 21.99], [-1.31, 10.71, 23.74], [-8.78, 2.16, 23.89], [-1.19, 6.41, 23.72], [-4.31, 5.03, 38.24], [-8.59, 5.78, 38.24], [-6.46, 5.4, 36.91], [-5.06, 2.99, 36.91], [-7.63, 3.11, 36.44], [-5.27, 7.69, 36.43], [-8.16, 6.03, 35.08], [-4.75, 4.78, 35.08], [-7.85, 1.38, 34.13], [-9.24, 3.8, 34.13], [-3.43, 2.33, 33.1], [-6.69, 3.66, 33.1], [-3.9, 5.26, 32.08], [-9.01, 5.54, 32.08], [-6.45, 5.4, 31.01], [-5.06, 3.0, 31.01], [-7.52, 3.18, 30.07], [-5.38, 7.63, 30.08], [-8.09, 6.08, 28.76], [-4.84, 4.73, 28.74], [-7.83, 1.39, 28.25], [-9.23, 3.81, 28.25], [-3.06, 2.59, 26.94], [-7.1, 3.42, 26.91], [-9.88, 1.81, 38.24], [-3.02, 8.99, 38.24], [-0.88, 8.62, 36.91], [-10.63, -0.23, 36.91], [-2.06, 6.33, 36.44], [-10.85, 4.47, 36.43], [-2.58, 9.24, 35.08], [-10.33, 1.56, 35.08], [-2.28, 4.6, 34.13], [-3.67, 7.01, 34.13], [-9.01, -0.89, 33.1], [-1.12, 6.87, 33.1], [-9.48, 2.05, 32.08], [-3.44, 8.76, 32.08], [-0.88, 8.62, 30.98], [-10.64, -0.23, 30.99], [-1.98, 6.38, 30.11], [-10.94, 4.44, 30.1], [-2.52, 9.29, 28.78], [-10.37, 1.53, 28.79], [-2.27, 4.61, 28.26], [-3.67, 7.01, 28.24], [-8.62, -0.64, 26.97], [-1.48, 6.67, 27.03], [-1.52, 0.2, 38.24], [-5.81, 0.95, 38.24], [-3.67, 0.58, 36.91], [-2.27, 11.03, 36.91], [-4.85, -1.72, 36.44], [-2.49, 2.86, 36.43], [-5.37, 1.2, 35.08], [-1.97, -0.05, 35.08], [-5.06, 9.43, 34.13], [-6.46, -1.03, 34.13], [-0.65, 10.37, 33.1], [-3.9, -1.17, 33.1], [-1.12, 0.44, 32.08], [-6.22, 0.72, 32.08], [-3.68, 0.58, 31.0], [-2.28, 11.04, 31.0], [-4.76, -1.65, 30.08], [-2.6, 2.81, 30.08], [-5.29, 1.24, 28.75], [-2.05, -0.08, 28.74], [-5.07, 9.41, 28.25], [-6.45, -1.03, 28.23], [-0.25, 10.59, 27.01], [-4.29, -1.44, 26.95], [-7.1, -3.01, 38.24], [-0.23, 4.17, 38.24], [-9.24, -2.64, 36.91], [-7.84, 7.81, 36.91], [-10.42, -4.93, 36.44], [-8.06, -0.35, 36.43], [-10.95, -2.02, 35.08], [-7.54, -3.27, 35.08], [-10.64, 6.21, 34.13], [-0.88, 2.19, 34.13], [-6.22, 7.15, 33.1], [-9.48, -4.39, 33.1], [-6.69, -2.78, 32.08], [-0.65, 3.94, 32.08], [-9.23, -2.65, 31.01], [-7.85, 7.81, 31.0], [-10.33, -4.86, 30.08], [-8.14, -0.42, 30.09], [-10.86, -1.97, 28.76], [-7.63, -3.31, 28.72], [-10.64, 6.22, 28.24], [-0.9, 2.19, 28.25], [-5.82, 7.35, 26.94], [-9.91, -4.61, 26.92]], "largest_force_eV_per_A": 0.017}, "run_times": ["structure search with the learned potential PET-MAD and D3 (168 atoms): 372 s on 16 vCPUs (AMD EPYC).", "r²SCAN+rVV10 potentials and edges of a bulk crystal in our DFT code (8 atoms): 7 s on 16 vCPUs (AMD EPYC).", "HSE06 band edges of a bulk crystal in our DFT code (8 atoms): 41 s on 16 vCPUs (Intel Xeon).", "r²SCAN+rVV10 relaxation of a slab in our DFT code, 3 runs (72 to 168 atoms): 61 to 808 s each on 16 vCPUs (AMD EPYC).", "r²SCAN+rVV10 single point of a slab in our DFT code (168 atoms): 361 s on 60 vCPUs (Intel Xeon).", "r²SCAN+rVV10 single point of a slab in our DFT code, 2 runs (72 to 96 atoms): 198 to 327 s each on 16 vCPUs (AMD EPYC)."]}